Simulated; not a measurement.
{"subject": "Segregation of Nb to the (11-22)[1-100] symmetric tilt boundary of Ru (hcp)", "series": ["Guests at the (11-22)[1-100] symmetric tilt boundary of Ru (hcp), in which the guest changes", "Nb at the grain boundaries of Ru (hcp), in which the boundary changes", "Nb at the (11-22)[1-100] symmetric tilt boundary of hcp metals, in which the host changes"], "method": "Plane-wave PAW r²SCAN, at a cutoff of 450 eV, with no spin–orbit coupling, zero-point energy or entropy. The periodic cell has 176 sites and one guest for every 0.95 nm² of the boundary, 10.1 Å from its images. Its size is fixed, and its second boundary, whose atoms are held, is 12.7 Å away. The learned potential PET-MAD proposed forms at the boundary from 19 starts. r²SCAN relaxed 4 of those forms, mostly the likeliest to be lowest. The perfect crystal, in a cell of 96 sites, was searched likewise. The starts had the guest both on sites and in holes, and an atom that it replaces goes to the perfect crystal. A guest beside a vacancy wasn't tried, and a large one may lie lower there. Relaxations ran to 0.015 eV/Å, looser than the program's default, on 4 k-points with a Gaussian smearing of 0.25 eV. Each energy is a single point on 25 k-points, at a smearing of 0.15 eV, with a search for lower electronic states, extrapolated to no smearing. In those the program solves a few k-points and interpolates to the rest, which isn't its default, and the search's trials take a coarser mesh. The other cells' meshes are about as dense. The other methods are such single points on r²SCAN's lowest structures, scaled to their own volume of Ru: PBEsol (360 eV, lengths × 0.9954) and RPBE (360 eV, lengths × 1.0116). Neighbours are an element's atoms up to 1.25 times as far as its nearest. A segregation energy is a form's energy less that of the guest's lowest form in the perfect crystal, so a negative one means that the boundary binds it. Whether the guest would dissolve or precipitate isn't tested.", "known_errors": "In our tests on 14 cases in metals, twice the area moved the lowest segregation energy by 0.04 eV on average (6% of the mean size, and at most 0.20 eV), and the change in the work of separation by 0.05 eV on average (5% of the mean size, and at most 0.39 eV). Harder searches on other potentials found a form over 0.05 eV lower, in the bulk or at the boundary, in none of 40 random cases, and on the faces in 1 of 40.", "lab_check": "This sort missed its lab check, of segregation energies in metals. Differences between guests' enthalpies in one metal were off by 0.43 eV, or 139% of their measured size. The median of three of our higher-energy boundaries stood for a polycrystal. Ours is the lowest site's energy at 0 K, while a measurement is made hot, and averages over many sites.", "clean_boundary": {"method": "r²SCAN", "crystal": "hcp", "disorientation_deg": 64.8, "energy_J_m2": 0.768, "excess_volume_A": 0.13, "work_of_separation_J_m2": 6.07, "roomiest_hole_radius_A": 2.03, "roomiest_hole_radius_in_the_bulk_A": 1.89, "repeat_in_coincidence_cells": 1, "found_by": "A search of 2,347 trials on interatomic potentials, ranked by the learned PET-MAD, varied the grains' slide, the boundary's number of atoms and its repeat, at the crystal's composition. r²SCAN relaxed the lowest candidates, and this is the lowest of those that ended soundly, or the simplest that ties with it."}, "in_the_perfect_crystal": [{"form": "in place of Ru", "r²SCAN": {"site_without_the_guest": {"neighbours": "12 Ru at a mean 2.67 Å", "Voronoi_volume_A3": 13.5}, "guest_to_neighbours_A": {"Ru": [2.67, 2.67, 2.67, 2.67, 2.68, 2.68, 2.74, 2.74, 2.74, 2.74, 2.74, 2.74]}, "guest_Voronoi_volume_A3": 14.0, "largest_move_of_the_host_A": 0.04, "guest_Bader_charge_e": 1.32}}], "at_the_boundary": [{"form": "in place of Ru, on the plane (the roomiest site)", "such_places_per_nm2": 8.46, "r²SCAN": {"site_without_the_guest": {"neighbours": "12 Ru at a mean 2.71 Å", "Voronoi_volume_A3": 14.2}, "guest_to_neighbours_A": {"Ru": [2.67, 2.72, 2.72, 2.72, 2.72, 2.74, 2.75, 2.75, 2.75, 2.75, 2.8, 2.8]}, "guest_Voronoi_volume_A3": 14.8, "largest_move_of_the_host_A": 0.05, "guest_Bader_charge_e": 1.32, "segregation_energy_eV": -0.35}}, {"form": "in place of Ru, 1.2 Å from the plane", "such_places_per_nm2": 16.92, "r²SCAN": {"site_without_the_guest": {"neighbours": "11 Ru at a mean 2.66 Å", "Voronoi_volume_A3": 13.8}, "guest_to_neighbours_A": {"Ru": [2.5, 2.66, 2.68, 2.69, 2.7, 2.71, 2.72, 2.72, 2.75, 2.75, 2.82]}, "guest_Voronoi_volume_A3": 14.5, "largest_move_of_the_host_A": 0.07, "guest_Bader_charge_e": 1.3, "segregation_energy_eV": -0.17}}, {"form": "in place of Ru, 2.3 Å from the plane", "such_places_per_nm2": 16.92, "r²SCAN": {"site_without_the_guest": {"neighbours": "12 Ru at a mean 2.68 Å", "Voronoi_volume_A3": 13.6}, "guest_to_neighbours_A": {"Ru": [2.65, 2.68, 2.69, 2.69, 2.7, 2.71, 2.71, 2.72, 2.74, 2.76, 2.76, 2.77]}, "guest_Voronoi_volume_A3": 14.1, "largest_move_of_the_host_A": 0.05, "guest_Bader_charge_e": 1.31, "segregation_energy_eV": -0.12}}, {"form": "in place of Ru, 3.5 Å from the plane (the tightest site)", "such_places_per_nm2": 16.92, "r²SCAN": {"site_without_the_guest": {"neighbours": "12 Ru at a mean 2.67 Å", "Voronoi_volume_A3": 13.4}, "guest_to_neighbours_A": {"Ru": [2.66, 2.66, 2.67, 2.68, 2.68, 2.68, 2.71, 2.72, 2.73, 2.74, 2.74, 2.76]}, "guest_Voronoi_volume_A3": 13.9, "largest_move_of_the_host_A": 0.04, "guest_Bader_charge_e": 1.31, "segregation_energy_eV": -0.04}}], "lowest_form": {"segregation_energy_eV": {"r²SCAN": -0.35, "PBEsol": -0.37, "RPBE": -0.32}, "agreement": "The methods agree on the sign. In r²SCAN, PBEsol and RPBE the boundary binds the guest. They span 0.05 eV, or 14% of the largest."}, "cohesion": {"method": "The cell is parted at the weakest cut that was found for the clean boundary (others may be as weak) by 13 Å of vacuum, with a dipole correction, and relaxed. The change in the work of separation is the guest's energy on the faces less that in its lowest form at the boundary (Rice and Wang's measure), so a positive one strengthens it and a negative one embrittles it. This is ideal brittle parting, with no plasticity, and it matters only as far as the guest gathers there. r²SCAN relaxed 4 of the potential's forms on the faces.", "lab_check": "This sort passed its lab check, of the sign of a guest's effect on cohesion in metals. Most of those measurements are loose, and the size of the change is unchecked.", "doubts": ["Some of these results are doubtful; see the notes after them."], "with_the_guest_in_its_lowest_form_on_or_just_under_either_face": {"form": "in place of Ru, in the outermost plane of a face", "r²SCAN": {"site_without_the_guest": {"neighbours": "7 Ru at a mean 2.61 Å"}, "guest_to_neighbours_A": {"Ru": [2.62, 2.63, 2.64, 2.66, 2.68, 2.73, 2.77]}, "largest_move_of_the_host_A": 0.05, "guest_Bader_charge_e": 1.07, "change_in_work_function_eV": -0.17, "segregation_energy_eV": -0.45}, "change_in_work_of_separation_eV_per_guest": {"r²SCAN": -0.1, "PBEsol": -0.16, "RPBE": 0.01}, "at_this_coverage": {"r²SCAN": {"J_m2": -0.02, "percent_of_the_clean_work": -0.3}}, "agreement": "In r²SCAN and PBEsol it lowers the work of separation of the boundary. In RPBE the value is within 0.05 eV of zero. They span 0.17 eV, or 106% of the largest."}, "with_the_guest_left_where_that_cut_finds_it": "the same form", "notes_on_the_results": {"doubts": ["In r²SCAN, on the faces, the cell without the guest is magnetic, which may be an artefact."]}}, "structure": {"about": "The lowest form at the boundary, relaxed in r²SCAN, in Å, from the guest outwards. The boundary is normal to z.", "cell": [[9.367, 5.048, 0.0], [0.0, 10.095, 0.0], [0.0, 0.0, 25.381]], "atoms": "Nb 0.00 0.00 0.00; Ru -0.86 -2.52 0.00; Ru -0.84 1.12 2.33; Ru -0.84 1.12 -2.33; Ru 1.54 1.85 1.26; Ru 1.54 1.85 -1.26; Ru -0.83 2.61 0.00; Ru 2.34 -0.69 -1.26; Ru 2.34 -0.69 1.26; Ru -0.02 -1.42 2.36; Ru -0.02 -1.42 -2.36; Ru -2.40 -0.70 1.25; Ru -2.40 -0.70 -1.26; Ru 1.51 -3.21 1.25; Ru 1.51 -3.21 -1.25; Ru 1.52 0.40 3.50; Ru 1.52 0.40 -3.50; Ru -3.16 1.83 -1.25; Ru -3.16 1.83 1.24; Ru -0.02 3.63 2.32; Ru -0.02 3.64 -2.32; Ru 3.86 -2.48 0.00; Ru 3.85 2.57 0.00; Ru 3.85 1.13 -2.33; Ru 3.85 1.13 2.34; Ru -0.83 -3.93 -2.33; Ru -0.83 -3.93 2.33; Ru 4.66 0.04 0.00; Ru -3.18 -3.22 1.25; Ru -3.18 -3.22 -1.25; Ru 2.31 -2.12 3.51; Ru 2.31 -2.12 -3.51; Ru -0.82 -0.32 4.63; Ru -0.82 -0.32 -4.63; Ru -2.37 -2.12 3.51; Ru -3.16 0.40 -3.51; Ru -3.16 0.40 3.51; Ru -2.37 -2.12 -3.51; Ru -0.01 -5.00 0.00; Ru 2.32 4.38 -1.25; Ru 2.33 4.38 1.25; Ru 2.31 2.93 3.51; Ru 2.31 2.93 -3.52; Ru -0.03 2.21 4.63; Ru -0.03 2.20 -4.64; Ru -2.38 2.93 3.51; Ru -2.38 2.93 -3.51; Ru 4.68 -1.40 2.33; Ru 4.68 -1.40 -2.33; Ru -0.04 -2.85 4.63; Ru -0.04 -2.85 -4.63; Ru 3.87 -0.32 4.63; Ru 3.87 -0.32 -4.63; Ru 1.52 -1.05 5.79; Ru 1.52 -1.05 -5.79; Ru -2.37 -5.73 1.25; Ru -2.37 -5.73 -1.25; Ru 4.66 3.65 2.34; Ru 4.66 3.65 -2.34; Ru 2.30 1.47 5.78; Ru 2.30 1.47 -5.79; Ru -2.38 1.47 5.79; Ru -2.38 1.47 -5.79; Ru -3.16 -4.64 3.51; Ru -3.16 -4.64 -3.51; Ru 1.52 5.45 3.51; Ru 1.52 5.45 -3.51; Ru -3.16 -1.05 5.79; Ru -3.16 -1.05 -5.79; Ru 4.67 5.09 0.00; Ru 4.65 2.21 4.63; Ru 4.64 2.20 -4.63; Ru -0.04 0.76 6.91; Ru -0.04 0.76 -6.91; Ru -0.82 -5.37 4.63; Ru -0.82 -5.37 -4.63; Ru -0.82 -1.77 6.91; Ru -0.82 -1.77 -6.91; Ru 2.31 -3.58 5.79; Ru 2.31 -3.58 -5.79; Ru 1.52 3.99 5.78; Ru 1.52 3.99 -5.78; Ru -2.38 -3.58 5.79; Ru -2.38 -3.58 -5.79; Ru 3.85 6.18 2.33; Ru 3.85 6.18 -2.33; Ru 3.87 4.73 4.63; Ru 3.87 4.73 -4.63; Ru -0.82 3.28 6.91; Ru -0.82 3.28 -6.91; Ru 3.86 -1.77 6.91; Ru 3.86 -1.77 -6.91; Ru -0.03 -4.29 6.91; Ru -0.03 -4.29 -6.91; Ru 4.65 0.76 6.91; Ru 4.65 0.76 -6.91; Ru 2.31 0.02 8.07; Ru 2.30 0.02 -8.07; Ru -2.38 0.02 8.07; Ru -2.38 0.02 -8.07; Ru 3.86 3.28 6.91; Ru 3.86 3.28 -6.91; Ru 1.52 -2.50 8.07; Ru 1.52 -2.50 -8.07; Ru 1.52 2.54 8.07; Ru 1.52 2.54 -8.07; Ru -3.16 -6.10 5.79; Ru -3.16 -6.10 -5.79; Ru -3.16 -2.50 8.07; Ru -3.16 -2.50 -8.07; Ru -3.16 2.54 8.07; Ru -3.16 2.54 -8.07; Ru -0.03 -0.70 9.19; Ru -0.03 -0.70 -9.19; Ru -0.82 1.82 9.19; Ru -0.82 1.82 -9.19; Ru -0.82 -3.22 9.19; Ru -0.82 -3.22 -9.19; Ru 4.65 7.25 -4.63; Ru 4.65 7.25 4.63; Ru -2.38 -5.03 8.07; Ru -2.38 -5.03 -8.07; Ru 2.30 5.07 8.07; Ru 2.30 5.07 -8.07; Ru 3.86 1.82 9.19; Ru 3.86 1.82 -9.19; Ru 4.65 5.80 6.91; Ru 4.65 5.80 -6.91; Ru -0.03 4.35 9.19; Ru -0.03 4.34 -9.19; Ru 4.65 -0.70 9.19; Ru 4.65 -0.70 -9.19; Ru 1.50 1.10 10.36; Ru 1.50 1.10 -10.37; Ru 2.32 -1.42 10.37; Ru 2.32 -1.42 -10.37; Ru -2.36 -1.42 10.37; Ru -2.36 -1.42 -10.37; Ru -3.18 1.10 10.37; Ru -3.18 1.10 -10.37; Ru 4.65 4.35 9.19; Ru 4.65 4.35 -9.19; Ru 1.50 -3.95 10.37; Ru 1.50 -3.95 -10.37; Ru 2.32 3.63 10.37; Ru 2.32 3.62 -10.37; Ru -2.36 3.63 10.37; Ru -2.36 3.62 -10.37; Ru -0.83 0.39 11.44; Ru -0.83 0.39 -11.44; Ru -3.18 -3.95 10.37; Ru -3.18 -3.95 -10.37; Ru -0.03 -2.13 11.44; Ru -0.03 -2.13 -11.44; Ru -0.03 2.91 11.44; Ru -0.03 2.91 -11.44; Ru 3.85 0.39 11.44; Ru 3.85 0.39 -11.44; Ru 3.86 6.87 9.19; Ru 3.86 6.87 -9.19; Ru -0.83 -4.66 11.44; Ru -0.83 -4.66 -11.44; Ru 4.66 -2.13 11.44; Ru 4.66 -2.13 -11.44; Ru 4.66 2.91 11.44; Ru 4.66 2.91 -11.44; Ru 1.50 -0.34 12.69; Ru 2.32 2.18 12.69; Ru -3.18 -0.34 12.69; Ru -2.36 2.18 12.69; Ru 2.32 -2.87 12.69; Ru -2.36 -2.87 12.69; Ru 3.85 5.44 11.44; Ru 3.85 5.44 -11.44; Ru 1.50 4.71 12.69; Ru -3.18 -5.39 12.69"}, "run_times": ["relaxations with the learned potential PET-MAD, which propose the guest's sites, 3 runs (96 to 176 atoms): 126 to 287 s each on 16 vCPUs (AMD EPYC).", "r²SCAN relaxation, 5 runs (96 to 176 atoms): 79 to 517 s each on 8 vCPUs (AMD EPYC, Intel Xeon).", "r²SCAN single point, with a search for lower electronic states, in the DFT code, 2 runs (96 atoms): 659 to 1,856 s each on 8 vCPUs (AMD EPYC, Intel Xeon).", "PBEsol stresses of the perfect crystal, for its lattice, in the DFT code (2 atoms): 13 s on 16 vCPUs (AMD EPYC).", "PBEsol single point, with a search for lower electronic states, in the DFT code, 2 runs (96 atoms): 295 to 976 s each on 8 vCPUs (AMD EPYC, Intel Xeon).", "RPBE stresses of the perfect crystal, for its lattice, in the DFT code (2 atoms): 13 s on 16 vCPUs (AMD EPYC).", "RPBE single point, with a search for lower electronic states, in the DFT code, 2 runs (96 atoms): 255 to 671 s each on 8 vCPUs (AMD EPYC, Intel Xeon).", "r²SCAN relaxation, 5 runs (176 atoms): 219 to 1,034 s each on 16 vCPUs (AMD EPYC, Intel Xeon).", "r²SCAN single point, with a search for lower electronic states, in the DFT code, 2 runs (176 atoms): 58 to 324 s each on one H200.", "r²SCAN single point, with a search for lower electronic states, in the DFT code, 4 runs (176 atoms): 2,666 to 5,432 s each on 16 vCPUs (Intel Xeon).", "PBEsol single point, with a search for lower electronic states, in the DFT code, 2 runs (176 atoms): 28 to 46 s each on one H100.", "PBEsol single point, with a search for lower electronic states, in the DFT code, 2 runs (176 atoms): 25 to 26 s each on one H200.", "RPBE single point, with a search for lower electronic states, in the DFT code, 2 runs (176 atoms): 32 to 53 s each on one H100.", "RPBE single point, with a search for lower electronic states, in the DFT code, 2 runs (176 atoms): 29 to 32 s each on one H200.", "r²SCAN relaxation, in which at least one calculation stopped for want of memory, 4 runs: 288 to 1,211 s each on 16 vCPUs (AMD EPYC, AMD EPYC 9755, Intel Xeon 6975P-C, Intel Xeon Platinum 8488C).", "r²SCAN relaxation (176 atoms): 170 s on one H200.", "r²SCAN relaxation, 5 runs (176 to 177 atoms): 99 to 214 s each on one H100.", "r²SCAN single point, with a search for lower electronic states, in the DFT code, 2 runs (176 atoms): 114 to 170 s each on one H100."]}